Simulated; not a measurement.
{"material": "R-3m Ba₃Nb₂O₈(01-15) on P-3m1 SrMg₂Bi₂(10-11)", "family": "junctions of semiconductors and insulators", "design": {"substrate": "SrMg2Bi2", "film": "Ba3Nb2O8", "fit": 1}, "method": "One abrupt interface between two stoichiometric slabs in vacuum, at 0 K, with the film strained to the substrate. Indices are on the axes of each space group's standard setting. Each crystal was relaxed beforehand in r²SCAN+rVV10 in VASP. The learned potential PET-MAD ranked its faces and endings, and with D3 chose the arrangement, and but for magnetic metals and some other magnets set the film's thinning and inner displacements and each slab's far face, which DFT holds as they are. r²SCAN+rVV10 in our DFT code (PAW, 480 eV, dipole correction) relaxed up to 6 Å on each side of the interface, and the same atoms of each slab alone, for up to three pairs of endings. The values are those of the pair with the highest work of separation less the cost of its two cuts, which is the potential's less what the bare slabs gain in DFT. Band edges are those of the unstrained bulk crystals in HSE06, plus any spin–orbit shift, lined up by the atoms' potentials in each slab's middle, and followed to the interface along any field there. The spin–orbit shifts of SrMg₂Bi₂ are HSE06's own, on that build. They're how far the whole zone's edges move, against the mean potential, when the coupling is turned on. The spin–orbit shifts of Ba₃Nb₂O₈ are from r²SCAN in VASP.", "check_against_measurements": {"summary": "The valence offsets were compared with published measurements on 103 pairs, whatever face was measured, and the conduction offsets on 40, many of them derived from measured gaps. They were 0.91 and 0.93 eV off (root mean square). Half of the valence offsets were within 0.38 eV, but 19 missed by over 1 eV, and the worst by 3.9 eV. Sorted afterwards, those with a face that is said to be made neutral by a partly filled plane, or with a warning of a field, did no better than predicting no change, and those with a gap of over 6 eV were about 1.2 eV off. The work and the dipole are unchecked. About a fifth of the library was added after this comparison: most of its magnets, ordered alloys and semimetals, every crystal of over 24 atoms, and those with Pr, Nd or a noble gas.", "properties": {"valence offset": {"bar": "missed, with a mean error in a change of 0.92 eV, against a bar of 0.35 and 1.76 for predicting no change", "least_change_taken_as_resolved": "0.95 eV"}, "conduction offset": {"bar": "missed, with a mean error in a change of 0.70 eV, against a bar of 0.35 and 1.42 for predicting no change", "least_change_taken_as_resolved": "0.95 eV"}}}, "known_limit": "Our DFT code often warns that a k-mesh, which is shifted off Γ, lacks the crystal's symmetry. For 107 bulk crystals with that warning, the HSE06 gaps were within 0.1 eV of VASP's. Its effect on the slabs is untested.", "warnings": ["Nothing tests how far the two crystals would react in time, or whether this interface could be grown. Other faces, endings or oxygen contents can give very different values."], "caution": "Some of these results are doubtful; see the notes after them.", "substrate": {"formula": "SrMg2Bi2", "space_group": "P-3m1", "lattice_lengths_A": [4.796, 4.796, 7.939], "face": "(10-11)", "cells_in_the_ending": 1, "outer_planes_before_relaxing": "Mg, SrBi at 0.9 Å, Bi at 1.4 Å, Mg at 2.1 Å", "on_the_relaxed_bare_face": "each element's outermost atom lies at a depth of 0.0 Å for Mg, 0.3 Å for Bi and 0.8 Å for Sr", "hse06_gap_eV": 0.48, "r2scan_rvv10_gap_without_spin_orbit_coupling_eV": 1.14, "spin_orbit_coupling_included": true, "bare_ionisation_energy_eV": 3.31, "bare_electron_affinity_eV": 2.83}, "film": {"formula": "Ba3Nb2O8", "space_group": "R-3m", "lattice_lengths_A": [6.006, 6.006, 21.349], "face": "(01-15)", "cells_in_the_ending": 1, "outer_planes_before_relaxing": "O₃, O at 0.8 Å, Ba₃Nb₂ at 1.3 Å, O at 1.9 Å", "on_the_relaxed_bare_face": "each element's outermost atom lies at a depth of 0.0 Å for O, 1.1 Å for Nb and 1.2 Å for Ba", "note": "The lattice lengths are the unstrained crystal's, and the bare levels the strained film's.", "hse06_gap_eV": 6.19, "r2scan_rvv10_gap_without_spin_orbit_coupling_eV": 5.24, "spin_orbit_coupling_included": true, "bare_ionisation_energy_eV": 7.53, "bare_electron_affinity_eV": 1.34}, "fit": "2 cells of Ba₃Nb₂O₈(01-15) on 3 of SrMg₂Bi₂(10-11), with [2-1-10] along [1-10-1], in 128.9 Å² and 246 atoms; the film is strained by +0.7% and −4.9% in the plane and +1.6% along its normal", "values": {"valence_offset_eV": -4.81, "conduction_offset_eV": 0.9, "work_of_separation_J_per_m2": 0.77, "shortest_distance_across_A": 1.95, "interface_dipole_eV": -0.59, "alignment": "straddling (type I), with the lower conduction edge in SrMg₂Bi₂ and the higher valence edge in SrMg₂Bi₂"}, "standard_errors": {}, "definitions": {"valence_offset_eV": "The film's valence edge less the substrate's.", "conduction_offset_eV": "The film's conduction edge less the substrate's.", "work_of_separation_J_per_m2": "The energy to part the interface into two relaxed slabs, with the film still strained.", "shortest_distance_across_A": "The shortest distance between an atom of the substrate and one of the film.", "interface_dipole_eV": "How far joining raises the film's levels against the substrate's, from where a common vacuum level puts them."}, "search": ["the learned potential PET-MAD, with D3's dispersion, relaxed 32 placings, and has a work of separation of 0.79 J/m² for this one", "SrMg₂Bi₂ ends, before relaxing and in one cell of its face, in Mg, SrBi at 0.9 Å, Bi at 1.4 Å, Mg at 2.1 Å", "Ba₃Nb₂O₈ ends, before relaxing and in one cell of its face, in O₃, O at 0.8 Å, Ba₃Nb₂ at 1.3 Å, O at 1.9 Å"], "other_endings": [], "bonding": "shortest distance across 1.95 Å (O–Mg, the film's atom first); contacts within 1.17 times their covalent radii and 0.7 Å of both atoms' shortest: O–Mg 2.3 per nm² at 1.95–2.09 Å, O–Sr 1.6 per nm² at 2.46–2.52 Å, Ba–Bi 3.9 per nm² at 3.76–4.22 Å, Ba–Sr 1.6 per nm² at 4.30–4.64 Å", "structure": {"cell_A": [[-7.194, -8.96, 0.0], [7.194, -8.96, 0.0], [0.0, 0.0, 56.0]], "symbols": "Mg Bi Sr Bi Mg Mg Bi Sr Bi Mg Mg Bi Sr Bi Mg Mg Bi Sr Bi Mg Mg Bi Sr Bi Mg Mg Bi Sr Bi Mg Mg Bi Sr Bi Mg Mg Bi Sr Bi Mg Mg Bi Sr Bi Mg Mg Bi Sr Bi Mg Mg Bi Sr Bi Mg Mg Bi Sr Bi Mg Mg Bi Sr Bi Mg Mg Bi Sr Bi Mg Mg Bi Sr Bi Mg Mg Bi Sr Bi Mg Mg Bi Sr Bi Mg Mg Bi Sr Bi Mg O O O O Nb Ba Ba Ba Nb O O O O O O O O Nb Ba Ba Ba Nb O O O O O O O O Nb Ba Ba Ba Nb O O O O O O O O Nb Ba Ba Ba Nb O O O O O O O O Nb Ba Ba Ba Nb O O O O O O O O Nb Ba Ba Ba Nb O O O O O O O O Nb Ba Ba Ba Nb O O O O O O O O Nb Ba Ba Ba Nb O O O O O O O O Nb Ba Ba Ba Nb O O O O O O O O Nb Ba Ba Ba Nb O O O O O O O O Nb Ba Ba Ba Nb O O O O O O O O Nb Ba Ba Ba Nb O O O O", "substrate_atoms": 90, "positions_from_the_learned_potential_A": [[-0.01, -4.55, 7.56], [-2.4, -3.05, 7.85], [-0.0, -0.63, 8.29], [-0.0, -7.22, 8.45], [-2.4, -5.79, 9.33], [4.8, -11.65, 10.79], [-0.0, -1.18, 11.62], [0.0, -7.7, 11.92], [-2.4, -5.28, 12.22], [0.0, -3.78, 13.0], [-0.0, -0.74, 14.53], [0.0, -8.2, 15.31], [-2.4, -5.78, 15.6], [-0.0, -3.35, 15.9], [4.8, -10.82, 16.68], [-0.0, -7.77, 18.21], [-2.4, -6.28, 18.99], [0.0, -3.85, 19.28], [4.8, -10.38, 19.58], [-2.4, -8.89, 20.36], [-2.4, -5.84, 21.89], [0.0, -4.35, 22.67], [4.79, -10.88, 22.97], [-2.4, -8.47, 23.18], [-0.02, -6.97, 24.09], [-0.03, -3.92, 25.67], [4.78, -11.37, 26.26], [-2.47, -9.06, 26.36], [-0.23, -6.65, 27.02], [-2.64, -4.91, 27.56], [-2.4, -13.51, 7.56], [2.39, -3.05, 7.85], [-2.4, -9.59, 8.29], [4.79, -7.22, 8.45], [2.39, -5.79, 9.33], [-4.79, -11.65, 10.79], [-2.4, -10.14, 11.62], [4.8, -7.7, 11.92], [2.4, -5.28, 12.22], [-2.4, -12.74, 13.0], [-2.4, -9.69, 14.53], [4.8, -8.2, 15.31], [2.4, -5.78, 15.6], [-2.4, -12.31, 15.9], [-4.8, -10.82, 16.68], [4.8, -7.77, 18.21], [2.4, -6.28, 18.99], [-2.4, -12.81, 19.28], [-4.8, -10.38, 19.58], [2.4, -8.89, 20.36], [2.4, -5.84, 21.89], [-2.4, -13.31, 22.67], [-4.81, -10.94, 23.1], [2.41, -8.42, 23.29], [4.83, -6.93, 24.16], [-2.33, -12.83, 25.67], [-4.75, -11.58, 26.77], [2.57, -8.99, 26.75], [4.93, -6.48, 27.09], [2.28, -5.43, 27.6], [2.39, -13.51, 7.56], [-0.01, -12.01, 7.85], [2.39, -9.59, 8.29], [-4.8, -7.22, 8.45], [-0.0, -14.75, 9.33], [0.0, -11.65, 10.79], [2.4, -10.14, 11.62], [-4.8, -7.7, 11.92], [-0.0, -14.23, 12.22], [2.4, -12.74, 13.0], [2.4, -9.69, 14.53], [-4.8, -8.2, 15.31], [0.0, -14.74, 15.6], [2.4, -12.31, 15.9], [0.0, -10.82, 16.68], [-4.8, -7.77, 18.21], [0.0, -15.24, 18.99], [2.4, -12.81, 19.28], [-0.0, -10.38, 19.58], [0.0, -17.85, 20.36], [-0.0, -14.8, 21.89], [2.4, -13.31, 22.67], [0.03, -10.89, 23.01], [-0.02, -17.44, 23.26], [-4.83, -6.97, 23.99], [2.4, -12.82, 25.5], [0.07, -11.22, 26.39], [0.06, -0.12, 26.8], [-4.8, -6.65, 26.82], [0.2, -13.85, 27.46], [2.79, -10.21, 48.44], [0.53, -7.46, 48.33], [2.44, -5.52, 47.99], [-2.26, -3.4, 47.79], [-0.45, -8.51, 47.23], [-0.17, -5.12, 47.32], [3.06, -7.88, 47.28], [-3.99, -5.9, 47.06], [3.43, -11.37, 47.21], [-1.94, -7.44, 46.82], [5.71, -8.05, 46.57], [3.92, -10.23, 45.85], [0.61, -8.79, 45.72], [0.86, -5.59, 45.05], [-4.29, -7.08, 44.8], [-2.4, -5.07, 45.15], [3.27, -7.55, 44.52], [-1.81, -3.8, 43.95], [1.79, -13.68, 43.83], [-1.76, -7.46, 43.88], [1.8, -10.12, 43.89], [1.83, -6.58, 43.83], [3.92, -11.84, 43.28], [0.75, -7.66, 42.77], [2.55, -5.33, 42.7], [-0.87, -4.6, 42.58], [-4.1, -5.68, 41.83], [5.05, -7.09, 41.63], [3.27, -9.44, 41.71], [-1.76, -7.5, 41.09], [3.94, -8.14, 40.6], [0.39, -9.09, 40.52], [3.99, -11.78, 40.53], [0.4, -5.51, 40.53], [-3.15, -6.45, 40.45], [2.54, -7.11, 39.97], [-4.27, -7.49, 39.42], [-2.47, -5.16, 39.35], [4.9, -8.91, 39.22], [1.67, -9.99, 38.48], [0.03, -6.92, 38.28], [1.84, -4.79, 38.36], [4.01, -11.81, 37.74], [-1.08, -7.98, 37.25], [-1.04, -4.44, 37.17], [2.56, -7.13, 37.17], [2.57, -14.3, 37.18], [2.61, -10.77, 37.1], [-2.48, -6.94, 36.62], [5.09, -7.32, 36.07], [3.3, -9.47, 36.0], [-0.13, -8.74, 35.87], [0.24, -5.34, 35.13], [-4.99, -6.75, 34.92], [-3.18, -4.62, 35.01], [2.57, -7.17, 34.34], [-2.48, -3.34, 33.87], [4.79, -8.79, 33.84], [-2.48, -7.01, 33.93], [1.17, -9.68, 33.88], [1.13, -6.16, 33.73], [3.43, -11.1, 33.2], [-0.06, -7.2, 32.79], [1.78, -4.92, 32.52], [-1.27, -3.99, 32.63], [3.13, -13.88, 32.25], [4.31, -6.67, 31.32], [2.08, -8.48, 31.54], [-2.34, -6.98, 30.92], [3.0, -7.5, 30.32], [-0.39, -8.73, 30.55], [3.5, -11.14, 30.46], [-0.29, -5.01, 30.54], [-3.77, -5.84, 30.69], [2.03, -6.04, 29.59], [-5.14, -6.98, 30.34], [-3.22, -4.6, 29.42], [3.34, -8.85, 29.1], [-0.81, -14.69, 48.44], [-3.06, -11.94, 48.33], [-1.16, -10.0, 47.99], [-5.86, -7.88, 47.79], [3.15, -4.03, 47.23], [-3.77, -9.6, 47.32], [-0.53, -12.36, 47.28], [-0.39, -1.42, 47.06], [-0.17, -15.85, 47.21], [1.66, -2.96, 46.82], [2.12, -12.53, 46.57], [0.33, -14.71, 45.85], [-2.98, -13.27, 45.72], [-2.74, -10.07, 45.05], [-0.7, -2.6, 44.8], [-5.99, -9.55, 45.15], [-0.32, -12.03, 44.52], [-5.4, -8.28, 43.95], [5.38, -9.2, 43.83], [1.83, -2.99, 43.88], [-1.8, -14.6, 43.89], [-1.77, -11.06, 43.83], [0.33, -16.32, 43.28], [-2.85, -12.14, 42.77], [-1.05, -9.81, 42.7], [-4.47, -9.08, 42.58], [-0.51, -1.2, 41.83], [1.46, -11.57, 41.63], [-0.33, -13.92, 41.71], [1.83, -3.02, 41.09], [0.34, -12.62, 40.6], [-3.21, -13.57, 40.52], [0.39, -16.26, 40.53], [-3.2, -9.99, 40.53], [0.44, -1.97, 40.45], [-1.06, -11.59, 39.97], [-0.68, -3.01, 39.42], [-6.07, -9.64, 39.35], [1.3, -13.39, 39.22], [-1.93, -14.47, 38.48], [-3.57, -11.4, 38.28], [-1.76, -9.27, 38.36], [0.41, -16.29, 37.74], [2.52, -3.5, 37.25], [-4.63, -8.92, 37.17], [-1.04, -11.61, 37.17], [6.17, -9.82, 37.18], [-0.98, -15.25, 37.1], [1.12, -2.46, 36.62], [1.5, -11.8, 36.07], [-0.3, -13.95, 36.0], [-3.72, -13.22, 35.87], [-3.36, -9.82, 35.13], [-1.39, -2.27, 34.92], [-6.78, -9.1, 35.01], [-0.95, -11.56, 34.37], [-6.04, -7.87, 33.89], [1.15, -13.28, 33.87], [1.12, -2.56, 33.88], [-2.46, -14.22, 33.91], [-2.43, -10.63, 33.76], [-0.22, -15.79, 33.15], [-3.53, -11.86, 32.93], [-1.86, -9.37, 32.55], [-5.01, -8.81, 32.69], [5.87, -9.57, 31.57], [0.88, -11.11, 31.31], [-1.09, -13.31, 31.77], [1.3, -2.35, 31.07], [-0.39, -12.19, 30.51], [-3.77, -12.95, 30.63], [-0.45, -15.82, 30.43], [-4.1, -9.32, 30.39], [-0.2, -1.49, 30.38], [-1.78, -11.07, 29.98], [-1.2, -2.77, 29.6], [-6.77, -9.15, 29.22], [0.35, -13.45, 29.36]], "relaxed_positions_A": [[-0.01, -4.55, 7.56], [-2.4, -3.05, 7.85], [-0.0, -0.63, 8.29], [-0.0, -7.22, 8.45], [-2.4, -5.79, 9.33], [4.8, -11.65, 10.79], [-0.0, -1.18, 11.62], [0.0, -7.7, 11.92], [-2.4, -5.28, 12.22], [0.0, -3.78, 13.0], [0.0, -0.74, 14.53], [0.0, -8.2, 15.31], [-2.4, -5.78, 15.6], [0.0, -3.35, 15.9], [4.8, -10.82, 16.68], [0.0, -7.77, 18.21], [-2.4, -6.28, 18.99], [0.0, -3.85, 19.28], [4.8, -10.38, 19.58], [-2.4, -8.89, 20.36], [-2.4, -5.84, 21.89], [0.0, -4.35, 22.67], [4.79, -10.87, 22.95], [-2.41, -8.48, 23.18], [-0.02, -6.98, 24.07], [-0.03, -3.92, 25.63], [4.81, -11.35, 26.29], [-2.48, -9.06, 26.34], [-0.25, -6.68, 27.02], [-2.62, -4.93, 27.51], [-2.4, -13.51, 7.56], [2.39, -3.05, 7.85], [-2.4, -9.59, 8.29], [4.79, -7.22, 8.45], [2.39, -5.79, 9.33], [-4.79, -11.65, 10.79], [-2.4, -10.14, 11.62], [4.8, -7.7, 11.92], [2.4, -5.28, 12.22], [-2.4, -12.74, 13.0], [-2.4, -9.69, 14.53], [4.8, -8.2, 15.31], [2.4, -5.78, 15.6], [-2.4, -12.31, 15.9], [-4.8, -10.82, 16.68], [4.8, -7.77, 18.21], [2.4, -6.28, 18.99], [-2.4, -12.81, 19.28], [-4.8, -10.38, 19.58], [2.4, -8.89, 20.36], [2.4, -5.84, 21.89], [-2.4, -13.31, 22.67], [-4.82, -10.93, 23.02], [2.41, -8.42, 23.3], [4.83, -6.93, 24.12], [-2.35, -12.82, 25.66], [-4.79, -11.58, 26.83], [2.6, -8.96, 26.69], [4.94, -6.45, 27.1], [2.25, -5.46, 27.59], [2.39, -13.51, 7.56], [-0.01, -12.01, 7.85], [2.39, -9.59, 8.29], [-4.8, -7.22, 8.45], [-0.0, -14.75, 9.33], [0.0, -11.65, 10.79], [2.4, -10.14, 11.62], [-4.8, -7.7, 11.92], [0.0, -14.23, 12.22], [2.4, -12.74, 13.0], [2.4, -9.69, 14.53], [-4.8, -8.2, 15.31], [0.0, -14.74, 15.6], [2.4, -12.31, 15.9], [0.0, -10.82, 16.68], [-4.8, -7.77, 18.21], [0.0, -15.24, 18.99], [2.4, -12.81, 19.28], [0.0, -10.38, 19.58], [0.0, -17.85, 20.36], [0.0, -14.8, 21.89], [2.4, -13.31, 22.67], [0.03, -10.88, 22.98], [-0.01, -17.44, 23.27], [-4.81, -6.98, 23.99], [2.43, -12.77, 25.47], [0.09, -11.2, 26.43], [0.05, -0.08, 26.72], [-4.79, -6.66, 26.85], [0.23, -13.85, 27.45], [2.76, -10.21, 48.38], [0.51, -7.46, 48.28], [2.42, -5.52, 47.93], [-2.28, -3.4, 47.73], [-0.47, -8.51, 47.17], [-0.19, -5.12, 47.27], [3.04, -7.88, 47.22], [-4.01, -5.9, 47.0], [3.41, -11.37, 47.16], [-1.96, -7.44, 46.76], [5.69, -8.06, 46.52], [3.9, -10.23, 45.79], [0.59, -8.79, 45.66], [0.84, -5.59, 45.0], [-4.32, -7.08, 44.75], [-2.42, -5.07, 45.09], [3.25, -7.55, 44.46], [-1.83, -3.81, 43.89], [1.77, -13.68, 43.77], [-1.79, -7.47, 43.82], [1.78, -10.12, 43.83], [1.81, -6.58, 43.77], [3.9, -11.85, 43.22], [0.73, -7.66, 42.72], [2.53, -5.33, 42.65], [-0.89, -4.6, 42.52], [-4.13, -5.68, 41.77], [5.03, -7.09, 41.57], [3.24, -9.44, 41.65], [-1.78, -7.5, 41.03], [3.92, -8.15, 40.55], [0.37, -9.09, 40.47], [3.96, -11.78, 40.47], [0.38, -5.51, 40.48], [-3.18, -6.46, 40.39], [2.52, -7.11, 39.91], [-4.29, -7.49, 39.36], [-2.49, -5.16, 39.29], [4.88, -8.91, 39.17], [1.64, -9.99, 38.42], [0.01, -6.92, 38.22], [1.82, -4.79, 38.3], [3.98, -11.81, 37.68], [-1.1, -7.98, 37.19], [-1.06, -4.44, 37.11], [2.54, -7.13, 37.12], [2.55, -14.3, 37.13], [2.59, -10.77, 37.04], [-2.5, -6.94, 36.56], [5.07, -7.32, 36.01], [3.28, -9.47, 35.94], [-0.15, -8.74, 35.81], [0.22, -5.34, 35.07], [-5.01, -6.75, 34.87], [-3.2, -4.63, 34.95], [2.53, -7.19, 34.31], [-2.49, -3.35, 33.8], [4.77, -8.78, 33.76], [-2.48, -7.01, 33.85], [1.14, -9.68, 33.78], [1.12, -6.15, 33.67], [3.45, -11.06, 33.12], [-0.07, -7.18, 32.72], [1.82, -4.92, 32.5], [-1.2, -4.01, 32.66], [3.24, -13.78, 32.23], [4.3, -6.77, 31.38], [2.02, -8.51, 31.48], [-2.35, -6.97, 30.88], [2.99, -7.5, 30.3], [-0.42, -8.71, 30.48], [3.38, -11.16, 30.33], [-0.31, -4.96, 30.48], [-3.77, -5.81, 30.67], [2.03, -6.04, 29.58], [-5.18, -6.94, 30.5], [-3.21, -4.62, 29.36], [3.37, -8.83, 29.08], [-0.83, -14.69, 48.38], [-3.08, -11.94, 48.28], [-1.18, -10.0, 47.93], [-5.88, -7.88, 47.73], [3.13, -4.03, 47.17], [-3.79, -9.6, 47.27], [-0.55, -12.36, 47.22], [-0.41, -1.42, 47.0], [-0.19, -15.85, 47.16], [1.64, -2.96, 46.76], [2.1, -12.54, 46.52], [0.31, -14.71, 45.79], [-3.01, -13.27, 45.66], [-2.76, -10.07, 45.0], [-0.72, -2.6, 44.75], [-6.01, -9.55, 45.09], [-0.35, -12.03, 44.46], [-5.42, -8.29, 43.89], [5.36, -9.2, 43.77], [1.81, -2.99, 43.82], [-1.82, -14.6, 43.83], [-1.79, -11.06, 43.77], [0.3, -16.33, 43.22], [-2.87, -12.14, 42.72], [-1.07, -9.81, 42.65], [-4.49, -9.08, 42.52], [-0.53, -1.2, 41.77], [1.43, -11.57, 41.57], [-0.35, -13.92, 41.65], [1.81, -3.02, 41.03], [0.32, -12.63, 40.55], [-3.23, -13.57, 40.47], [0.37, -16.26, 40.47], [-3.22, -9.99, 40.48], [0.42, -1.98, 40.39], [-1.08, -11.59, 39.91], [-0.7, -3.01, 39.36], [-6.09, -9.64, 39.29], [1.28, -13.39, 39.17], [-1.95, -14.47, 38.42], [-3.59, -11.4, 38.22], [-1.78, -9.27, 38.3], [0.39, -16.29, 37.68], [2.49, -3.5, 37.19], [-4.65, -8.92, 37.11], [-1.06, -11.61, 37.12], [6.15, -9.82, 37.13], [-1.0, -15.25, 37.04], [1.09, -2.46, 36.56], [1.47, -11.8, 36.01], [-0.32, -13.95, 35.94], [-3.74, -13.22, 35.81], [-3.38, -9.82, 35.07], [-1.42, -2.27, 34.87], [-6.8, -9.11, 34.95], [-0.99, -11.59, 34.34], [-6.06, -7.87, 33.83], [1.13, -13.29, 33.76], [1.08, -2.53, 33.77], [-2.51, -14.22, 33.81], [-2.45, -10.63, 33.7], [-0.2, -15.73, 33.13], [-3.56, -11.84, 32.86], [-1.8, -9.36, 32.54], [-4.99, -8.85, 32.68], [6.16, -9.52, 31.71], [0.83, -11.16, 31.37], [-1.18, -13.31, 31.67], [1.33, -2.39, 30.94], [-0.42, -12.17, 30.45], [-3.77, -12.92, 30.54], [-0.48, -15.82, 30.38], [-4.13, -9.27, 30.3], [-0.18, -1.46, 30.35], [-1.8, -11.03, 29.94], [-1.3, -2.71, 29.69], [-6.81, -9.12, 29.15], [0.4, -13.43, 29.35]], "largest_force_eV_per_A": 0.057}, "notes_on_the_results": {"warnings": ["The joined cell has rearranged, moving an atom of O in Ba₃Nb₂O₈ by 1.2 Å, and another search could end elsewhere.", "Alone, the slab of Ba₃Nb₂O₈ has rearranged, moving an atom of O by 1.9 Å. Its bare levels are that slab's, and the work is measured against it.", "The comparison with measurements had no search of the whole zone, and took every spin–orbit shift from r²SCAN, so it doesn't test how the edges of SrMg₂Bi₂ are found here."]}, "run_times": ["structure search with the learned potential PET-MAD and D3 (246 atoms): 763 s on 16 vCPUs (AMD EPYC).", "r²SCAN+rVV10 potentials and edges of a bulk crystal in our DFT code, 2 runs (5 to 13 atoms): 5 to 6 s each on 16 vCPUs (AMD EPYC).", "HSE06 band edges of a bulk crystal in our DFT code, 2 runs (5 to 13 atoms): 10 to 11 s each on 16 vCPUs (AMD EPYC).", "r²SCAN+rVV10 relaxation of a slab in our DFT code, 3 runs (90 to 246 atoms): 151 to 1,927 s each on 16 vCPUs (AMD EPYC, Intel Xeon).", "r²SCAN+rVV10 single point of a slab in our DFT code, 3 runs (90 to 246 atoms): 46 to 279 s each on 16 vCPUs (AMD EPYC).", "HSE06 band edges of SrMg₂Bi₂, at listed points and over the zone, in our DFT code (5 atoms): 22 s on 16 vCPUs (Intel Xeon).", "HSE06 band edges of SrMg₂Bi₂ over the zone, without and with spin–orbit coupling, each started from r²SCAN, in our DFT code (5 atoms): 219 s on 16 vCPUs (Intel Xeon).", "HSE06 band edges of Ba₃Nb₂O₈, at listed points and over the zone, in our DFT code (13 atoms): 20 s on 16 vCPUs (AMD EPYC)."]}